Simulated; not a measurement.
{"subject": "Diffusion of Ti along the coincidence interface of Cu(111) with bcc Ta(110)", "series": ["Solutes and the host's own atoms diffusing along the coincidence interface of Cu(111) with bcc Ta(110), in which the moving element changes", "Diffusion of Ti along interfaces of Cu (fcc), in which the liner or cap changes"], "method": "Plane-wave PAW r²SCAN, at a cutoff of 450 eV, with no spin–orbit coupling, zero-point energy, tunnelling or entropy. The periodic cell has 138 sites and one defect, 8.8 Å from its images. Its size is fixed, as are the atoms at its second interface, 14.7 Å away through the Cu and 9.3 Å on the other side. The perfect crystal's cell has 108 sites, and meshes that are about as dense. A learned potential proposed the defect's forms and the hops between them, some of several atoms at once, from 4.5 Å into the Cu, where heights are negative, to 1.0 Å beyond the interface. The guest wasn't tried on the sites of the Ta or inside that, where it may lie lower. An optimiser of ours then relaxed on r²SCAN's forces the forms that might be lowest, and the forms and saddles of the lowest routes, aiming at 0.03 eV/Å, on 5 k-points and with a Gaussian smearing of 0.25 eV. It passed by those of the host's hops that the potential, corrected by the case's DFT results, put about 0.3 eV or more under their route's top. Hops in which atoms pass from site to site in a ring round the cell were left out. Each relaxed hop was traced from end to end, in steps that move no atom by more than about 1 Å, so a short one may have no points but its ends and its top. No frequencies were calculated. Each energy is a single point on 31 k-points, with a search for lower electronic states, extrapolated from a smearing of 0.15 eV. There the program solves a few k-points and interpolates to the rest, and the search's trials take a coarser mesh. The other methods are such single points on r²SCAN's deciding structures, on 31 k-points, scaled to their own volume of Cu: PBEsol (360 eV, lengths × 0.9964) and RPBE (360 eV, lengths × 1.0269). Lengths, charges and moments are r²SCAN's. A route is a chain of hops that carries Ti on without end, at least partly along the named direction, and its migration barrier is its highest point over that defect's lowest form. A guest and its vacancy or extra atom travel together, within about half the cell's width, so routes on which they part are left out. Each activation energy counts from the lowest state in its own cell, so where the interface binds the mover it can have a higher one than the crystal and still carry more. An activation energy adds the cost of forming that defect from the lowest state of Ti in the same cell, with the host's atoms taken from or given to the perfect crystal.", "known_errors": "In random cases without a gap, a second search, twice as hard and on another potential, changed the easiest direction's value by 0.03 eV on average (2% of the mean value), and by over 0.1 eV in 4 of 32, and the other direction's by 0.02 eV on average (1% of the mean value), and by over 0.1 eV in 3 of 32. In tests, mostly of metals' grain boundaries, a new search in a cell of about twice the area changed the easiest direction's value by 0.15 eV on average (8% of the mean value), and by over 0.1 eV in 7 of 12, and the other direction's by 0.13 eV on average (6% of the mean value), and by over 0.1 eV in 3 of 11. One ordered boundary or interface at 0 K isn't a real one, which is more disordered and has many routes.", "lab_check": "This sort missed its lab check, of activation energies along wires' interfaces. Differences between liners or caps were off by 0.39 eV, or 128% of their measured size. Real liners and caps are often amorphous, and ours are crystals.", "clean_interface": {"method": "r²SCAN", "surface_cells_of_wire_and_partner": [14, 10], "angle_between_their_shortest_lattice_vectors_deg": 10.2, "wire_strain_percent": 0, "partner_principal_strains_percent": [3.1, -2.7], "wire_thickness_A": 14.7, "partner_thickness_A": 9.2, "wire_atoms_in_a_full_layer": 14, "wire_atoms_added_at_the_interface": 0, "wires_outer_layers": [{"atoms": 14, "spacing_from_the_partners_first_layer_A": 2.31}], "pairs_across_the_interface": {"Cu-Ta": {"shortest_A": 2.53, "within_3.62_A": {"pairs_per_nm2": 58.1, "mean_A": 2.99}}}, "work_of_separation_J_m2": 3.49, "work_of_parting_one_layer_within_the_wire_J_m2": 3.08, "found_by": "learned potentials' searches over translations and the number of the wire's atoms, with the lowest forms relaxed in r²SCAN. The orientation and termination were chosen, and the interface was kept sharp."}, "doubts": ["Some of these results are doubtful; see the notes after them."], "in_the_perfect_crystal": [{"defect": "Ti on a site", "searched": {"PET-MAD": {"starts": 5, "forms": 1}, "r²SCAN": {"forms": 1}}, "forms": [{"form": "A", "Ti": {"neighbours_A": {"Cu": [2.57, 2.57, 2.57, 2.57, 2.57, 2.57, 2.57, 2.57, 2.57, 2.57, 2.57, 2.58]}, "next_atom_beyond_those_A": 3.57, "Voronoi_volume_A3": 12.0, "from_the_nearest_Cu_site_A": 0.0, "Bader_charge_e": 1.39, "moment_muB": 0.0}, "over_the_lowest_form_eV": {"r²SCAN": 0.0}}], "lowest_form_over_the_lowest_state_of_Ti_here_eV": {"r²SCAN": 0.0, "PBEsol": 0.0, "RPBE": 0.0}}, {"defect": "Ti in place of Cu, with one Cu vacancy", "searched": {"PET-MAD": {"starts": 20, "forms": 7, "paths": 17}, "r²SCAN": {"forms": 7, "paths": 2, "further_tops_looked_at": 5}}, "forms": [{"form": "A", "Ti": {"neighbours_A": {"Cu": [2.57, 2.57, 2.57, 2.57, 2.57, 2.57, 2.57, 2.57, 2.58, 2.58, 2.58, 2.58]}, "next_atom_beyond_those_A": 3.56, "Voronoi_volume_A3": 12.1, "from_the_nearest_Cu_site_A": 0.0, "Bader_charge_e": 1.39, "moment_muB": 0.0}, "emptiest_Cu_site_before_it_was_emptied": {"neighbours_A": {"Cu": [2.53, 2.53, 2.53, 2.53, 2.53, 2.53, 2.53, 2.53, 2.53, 2.53, 2.53, 2.53]}, "next_atom_beyond_those_A": 3.58, "Voronoi_volume_A3": 11.4}, "nearest_atom_to_that_site_now_A": 2.48, "Ti_to_that_A": 6.69, "over_the_lowest_form_eV": {"r²SCAN": 0.0}}, {"form": "B", "Ti": {"neighbours_A": {"Cu": [2.52, 2.53, 2.53, 2.53, 2.56, 2.56, 2.63, 2.63, 2.63, 2.63, 2.67]}, "next_atom_beyond_those_A": 3.39, "Voronoi_volume_A3": 13.3, "from_the_nearest_Cu_site_A": 0.17, "Bader_charge_e": 1.39, "moment_muB": 0.0}, "emptiest_Cu_site_before_it_was_emptied": {"neighbours_A": {"Cu": [2.53, 2.53, 2.53, 2.53, 2.53, 2.53, 2.53, 2.53, 2.53, 2.53, 2.53, 2.53]}, "next_atom_beyond_those_A": 3.58, "Voronoi_volume_A3": 11.4}, "nearest_atom_to_that_site_now_A": 2.36, "Ti_to_that_A": 2.36, "over_the_lowest_form_eV": {"r²SCAN": 0.01}}, {"form": "C", "Ti": {"neighbours_A": {"Cu": [2.57, 2.57, 2.57, 2.57, 2.57, 2.57, 2.57, 2.57, 2.57, 2.57, 2.58, 2.58]}, "next_atom_beyond_those_A": 3.56, "Voronoi_volume_A3": 12.0, "from_the_nearest_Cu_site_A": 0.0, "Bader_charge_e": 1.38, "moment_muB": 0.0}, "emptiest_Cu_site_before_it_was_emptied": {"neighbours_A": {"Cu": [2.53, 2.53, 2.53, 2.53, 2.53, 2.53, 2.53, 2.53, 2.53, 2.53, 2.53, 2.53]}, "next_atom_beyond_those_A": 3.58, "Voronoi_volume_A3": 11.4}, "nearest_atom_to_that_site_now_A": 2.49, "Ti_to_that_A": 5.65, "over_the_lowest_form_eV": {"r²SCAN": 0.05}}, {"form": "D", "Ti": {"neighbours_A": {"Cu": [2.56, 2.56, 2.57, 2.57, 2.57, 2.57, 2.57, 2.57, 2.57, 2.57, 2.57, 2.57]}, "next_atom_beyond_those_A": 3.56, "Voronoi_volume_A3": 12.0, "from_the_nearest_Cu_site_A": 0.01, "Bader_charge_e": 1.38, "moment_muB": 0.0}, "emptiest_Cu_site_before_it_was_emptied": {"neighbours_A": {"Cu": [2.53, 2.53, 2.53, 2.53, 2.53, 2.53, 2.53, 2.53, 2.53, 2.53, 2.53, 2.53]}, "next_atom_beyond_those_A": 3.58, "Voronoi_volume_A3": 11.4}, "nearest_atom_to_that_site_now_A": 2.49, "Ti_to_that_A": 3.58, "over_the_lowest_form_eV": {"r²SCAN": 0.07}}], "lowest_form_over_the_lowest_state_of_Ti_here_eV": {"r²SCAN": 1.14, "PBEsol": 1.23, "RPBE": 0.98}, "main_hops": [{"hop": 1, "between_forms": ["B", "B"], "atoms_that_move_A": [["Ti", 2.19]], "Ti_at_the_top": {"neighbours_A": {"Cu": [2.41, 2.41, 2.41, 2.41, 2.75, 2.75, 2.75, 2.76]}, "next_atom_beyond_those_A": 3.28, "Voronoi_volume_A3": 14.9, "Bader_charge_e": 1.4, "moment_muB": 0.33}, "top_over_its_two_ends_eV": {"r²SCAN": [0.57, 0.57]}, "top_over_the_lowest_form_eV": {"r²SCAN": 0.57}}, {"hop": 2, "between_forms": ["D", "B"], "atoms_that_move_A": [["Cu", 2.42]], "Cu_at_the_top": {"neighbours_A": {"Cu": [2.33, 2.33, 2.35, 2.35, 2.67, 2.74, 2.76], "Ti": [2.69]}, "next_atom_beyond_those_A": 3.25, "Voronoi_volume_A3": 14.4, "Bader_charge_e": -0.02, "moment_muB": 0.0}, "top_over_its_two_ends_eV": {"r²SCAN": [0.67, 0.73]}, "top_over_the_lowest_form_eV": {"r²SCAN": 0.74}}], "lowest_route_in_any_direction": {"hops_in_a_repeat": 5, "repeat_A": 2.53, "highest_hop": 2, "migration_barrier_eV": {"r²SCAN": 0.74, "PBEsol": 0.74, "RPBE": 0.63}}}, {"defect": "Ti as an interstitial, or on a site beside an interstitial Cu atom", "not_calculated": "The learned potential put this defect's forms, and any routes that it found, over 1 eV above another's."}], "at_the_interface": [{"defect": "Ti on a site", "searched": {"PET-MAD": {"starts": 44, "forms": 28}, "r²SCAN": {"forms": 8}}, "forms": [{"form": "A", "Ti": {"height_A": -1.08, "neighbours_A": {"Cu": [2.54, 2.55, 2.57, 2.57, 2.6, 2.63, 2.71, 2.72, 2.73], "Ta": [2.66]}, "next_atom_beyond_those_A": 3.09, "Voronoi_volume_A3": 13.8, "from_the_nearest_Cu_site_A": 0.13, "Bader_charge_e": 1.26, "moment_muB": 0.0}, "over_the_lowest_form_eV": {"r²SCAN": 0.0}}, {"form": "B", "Ti": {"height_A": -1.08, "neighbours_A": {"Cu": [2.54, 2.55, 2.56, 2.57, 2.61, 2.66, 2.68, 2.68, 2.74], "Ta": [2.68]}, "next_atom_beyond_those_A": 3.07, "Voronoi_volume_A3": 13.7, "from_the_nearest_Cu_site_A": 0.08, "Bader_charge_e": 1.26, "moment_muB": -0.0}, "over_the_lowest_form_eV": {"r²SCAN": 0.02}}, {"form": "C", "Ti": {"height_A": -1.08, "neighbours_A": {"Cu": [2.54, 2.54, 2.54, 2.57, 2.57, 2.64, 2.64, 2.73, 2.76], "Ta": [2.72, 2.93, 3.11]}, "next_atom_beyond_those_A": 3.49, "Voronoi_volume_A3": 13.6, "from_the_nearest_Cu_site_A": 0.11, "Bader_charge_e": 1.24, "moment_muB": 0.0}, "over_the_lowest_form_eV": {"r²SCAN": 0.05}}], "lowest_form_over_the_lowest_state_of_Ti_here_eV": {"r²SCAN": 0.0, "PBEsol": 0.0, "RPBE": 0.0}}, {"defect": "Ti in place of Cu, with one Cu vacancy", "searched": {"PET-MAD": {"starts": 292, "forms": 266, "paths": 606}, "r²SCAN": {"forms": 21, "paths": 13, "further_tops_looked_at": 8}}, "forms": [{"form": "A", "Ti": {"height_A": -1.08, "neighbours_A": {"Cu": [2.54, 2.55, 2.57, 2.58, 2.6, 2.6, 2.67, 2.73, 2.82], "Ta": [2.73, 2.89, 3.12]}, "next_atom_beyond_those_A": 3.48, "Voronoi_volume_A3": 13.7, "from_the_nearest_Cu_site_A": 0.11, "Bader_charge_e": 1.24, "moment_muB": -0.0}, "emptiest_Cu_site_before_it_was_emptied": {"height_A": -1.41, "neighbours_A": {"Cu": [2.41, 2.42, 2.43, 2.45, 2.46, 2.49, 2.5, 2.53, 2.62], "Ta": [2.53]}, "next_atom_beyond_those_A": 3.44, "Voronoi_volume_A3": 11.8}, "nearest_atom_to_that_site_now_A": 2.17, "Ti_to_that_A": 4.38, "over_the_lowest_form_eV": {"r²SCAN": 0.0}}, {"form": "B", "Ti": {"height_A": -1.07, "neighbours_A": {"Cu": [2.55, 2.55, 2.58, 2.58, 2.61, 2.63, 2.68, 2.74, 2.76], "Ta": [2.66]}, "next_atom_beyond_those_A": 3.08, "Voronoi_volume_A3": 13.8, "from_the_nearest_Cu_site_A": 0.13, "Bader_charge_e": 1.25, "moment_muB": 0.0}, "emptiest_Cu_site_before_it_was_emptied": {"height_A": -1.41, "neighbours_A": {"Cu": [2.41, 2.42, 2.43, 2.45, 2.46, 2.49, 2.5, 2.53, 2.62], "Ta": [2.53]}, "next_atom_beyond_those_A": 3.44, "Voronoi_volume_A3": 11.8}, "nearest_atom_to_that_site_now_A": 2.27, "Ti_to_that_A": 4.34, "over_the_lowest_form_eV": {"r²SCAN": 0.04}}, {"form": "C", "Ti": {"height_A": -1.21, "neighbours_A": {"Cu": [2.44, 2.46, 2.55, 2.56, 2.57, 2.61, 2.61, 2.73, 2.75], "Ta": [2.74, 2.8]}, "next_atom_beyond_those_A": 3.5, "Voronoi_volume_A3": 13.3, "from_the_nearest_Cu_site_A": 0.07, "Bader_charge_e": 1.22, "moment_muB": -0.0}, "emptiest_Cu_site_before_it_was_emptied": {"height_A": -1.41, "neighbours_A": {"Cu": [2.41, 2.42, 2.43, 2.45, 2.46, 2.49, 2.5, 2.53, 2.62], "Ta": [2.53]}, "next_atom_beyond_those_A": 3.44, "Voronoi_volume_A3": 11.8}, "nearest_atom_to_that_site_now_A": 2.24, "Ti_to_that_A": 4.32, "over_the_lowest_form_eV": {"r²SCAN": 0.27}}, {"form": "D", "Ti": {"height_A": -1.08, "neighbours_A": {"Cu": [2.5, 2.58, 2.58, 2.62, 2.62, 2.63, 2.63, 2.64], "Ta": [2.56]}, "next_atom_beyond_those_A": 3.25, "Voronoi_volume_A3": 14.6, "from_the_nearest_Cu_site_A": 0.46, "Bader_charge_e": 1.23, "moment_muB": 0.0}, "emptiest_Cu_site_before_it_was_emptied": {"height_A": -1.2, "neighbours_A": {"Cu": [2.4, 2.41, 2.42, 2.48, 2.5, 2.59, 2.6, 2.63, 2.69], "Ta": [2.67, 2.81]}, "next_atom_beyond_those_A": 3.53, "Voronoi_volume_A3": 12.5}, "nearest_atom_to_that_site_now_A": 2.18, "Ti_to_that_A": 2.18, "over_the_lowest_form_eV": {"r²SCAN": 0.73}}], "lowest_form_over_the_lowest_state_of_Ti_here_eV": {"r²SCAN": 0.46, "PBEsol": 0.56, "RPBE": 0.52}, "main_hops": [{"hop": 1, "between_forms": ["one that isn't listed", "one that isn't listed"], "atoms_that_move_A": [["Cu", 2.77]], "Cu_at_the_top": {"height_A": -1.3, "neighbours_A": {"Cu": [2.29, 2.29], "Ti": [2.34]}, "next_atom_beyond_those_A": 2.64, "Voronoi_volume_A3": 14.3, "Bader_charge_e": -0.46, "moment_muB": -0.0}, "top_over_the_lowest_form_eV": {"r²SCAN": 1.07}}, {"hop": 2, "between_forms": ["C", "D"], "atoms_that_move_A": [["Cu", 2.32], ["Ti", 2.16]], "Ti_at_the_top": {"height_A": -1.21, "neighbours_A": {"Cu": [2.45, 2.46, 2.52, 2.67, 2.71, 2.71, 2.74], "Ta": [2.67]}, "next_atom_beyond_those_A": 3.06, "Voronoi_volume_A3": 15.3, "Bader_charge_e": 1.21, "moment_muB": 0.14}, "top_over_its_two_ends_eV": {"r²SCAN": [0.88, 0.42]}, "top_over_the_lowest_form_eV": {"r²SCAN": 1.15}}], "lowest_route_along_[-101]": {"highest_hop": 2, "migration_barrier_eV": {"r²SCAN": 1.15, "PBEsol": 1.08, "RPBE": 0.91}}, "lowest_route_along_[1-21]": {"highest_hop": 2, "migration_barrier_eV": {"r²SCAN": 1.15, "PBEsol": 1.08, "RPBE": 0.91}}}, {"defect": "Ti as an interstitial, or on a site beside an interstitial Cu atom", "not_calculated": "The learned potential put this defect's forms, and any routes that it found, over 1 eV above another's."}], "result": {"in the perfect crystal": {"carried_in_r²SCAN_by": "Ti in place of Cu, with one Cu vacancy", "activation_energy_eV": {"r²SCAN": 1.87, "PBEsol": 1.97, "RPBE": 1.62}}, "along [-101]": {"carried_in_r²SCAN_by": "Ti in place of Cu, with one Cu vacancy", "activation_energy_eV": {"r²SCAN": 1.61, "PBEsol": 1.64, "RPBE": 1.43}}, "along [1-21]": {"carried_in_r²SCAN_by": "Ti in place of Cu, with one Cu vacancy", "activation_energy_eV": {"r²SCAN": 1.61, "PBEsol": 1.64, "RPBE": 1.43}}, "segregation_energy_eV_negative_if_bound": {"r²SCAN": -0.33, "PBEsol": -0.3, "RPBE": -0.36}, "easiest_top_over_the_lowest_state_in_the_perfect_crystal_eV": {"r²SCAN": 1.28, "PBEsol": 1.34, "RPBE": 1.07}, "easiest_direction_less_the_perfect_crystal_eV": {"r²SCAN": -0.26, "PBEsol": -0.33, "RPBE": -0.19}, "agreement": "The methods agree on the sign. In r²SCAN, PBEsol and RPBE the activation energy is lower along the interface. They span 0.14 eV, or 42% of the largest.", "with_the_segregation_energy_counted": {"about": "That difference plus the segregation energy is the change in the activation energy of the flux of Ti, while it's dilute and in equilibrium with the perfect crystal. A strongly bound one soon fills its sites, and then gains less.", "easiest_direction_less_the_perfect_crystal_eV": {"r²SCAN": -0.59, "PBEsol": -0.63, "RPBE": -0.54}, "agreement": "The methods agree on the sign. In r²SCAN, PBEsol and RPBE that flux has a lower activation energy along the interface. They span 0.09 eV, or 14% of the largest."}, "log10_rates": {"about": "The common logarithm of (kT/h) exp(−E/kT), per second, with that activation energy as E. The prefactor is assumed, and entropies and correlation are left out, so it may be off by a few powers of ten.", "at_100_C": {"easiest direction": {"r²SCAN": -8.9, "PBEsol": -9.3, "RPBE": -6.4, "spread": 2.9}, "perfect crystal": {"r²SCAN": -12.4, "PBEsol": -13.7, "RPBE": -9.0, "spread": 4.7}}, "at_400_C": {"easiest direction": {"r²SCAN": 1.1, "PBEsol": 0.9, "RPBE": 2.4, "spread": 1.5}, "perfect crystal": {"r²SCAN": -0.9, "PBEsol": -1.6, "RPBE": 1.0, "spread": 2.6}}}}, "structures": {"of": "Ti in place of Cu, with one Cu vacancy, at the interface, relaxed in r²SCAN", "cell_A": [[7.5846, 4.379, 0.0], [-2.5282, 8.7579, 0.0], [0.9129, 1.7468, 23.9855]], "interface_at_z_A": 11.99, "symbols": "Ta Ta Ta Ta Ta Ta Ta Ta Ta Ta Cu Cu Cu Cu Cu Cu Cu Cu Cu Cu Cu Cu Cu Cu Ta Ta Ta Ta Ta Ta Ta Ta Ta Ta Ta Ta Ta Ta Ta Ta Ta Ta Ta Ta Ta Ta Ta Ta Ta Ta Ta Ta Ta Ta Cu Cu Cu Cu Cu Cu Cu Cu Cu Cu Cu Cu Cu Cu Cu Cu Cu Cu Cu Cu Cu Cu Cu Cu Cu Cu Cu Cu Cu Cu Cu Cu Cu Cu Cu Cu Cu Cu Cu Cu Cu Cu Cu Cu Cu Cu Cu Cu Cu Cu Cu Cu Cu Cu Cu Cu Cu Cu Cu Cu Cu Cu Cu Cu Cu Cu Cu Cu Cu Cu Cu Cu Cu Cu Cu Cu Cu Cu Cu Cu Cu Cu Ti", "lowest_form_A": [[3.62, 4.77, 20.0], [0.04, 10.9, 20.0], [2.33, 9.19, 20.1], [1.36, 6.51, 20.11], [0.34, 3.87, 20.05], [6.9, 5.65, 20.02], [3.34, 11.82, 20.03], [-0.98, 8.27, 20.04], [5.62, 10.02, 20.08], [4.63, 7.39, 20.05], [4.9, 8.84, 22.41], [6.29, 11.15, 22.4], [5.03, 13.2, 22.3], [6.22, 6.82, 22.32], [1.11, 6.77, 22.62], [0.08, 9.01, 22.3], [1.11, 2.26, 22.24], [7.39, 9.02, 22.46], [2.48, 8.84, 22.6], [1.38, 11.19, 22.22], [2.27, 4.45, 22.22], [3.82, 10.99, 22.42], [5.09, 4.63, 22.24], [3.55, 6.62, 22.31], [6.21, 7.88, 13.18], [5.22, 5.23, 13.08], [4.98, 12.21, 13.08], [3.96, 9.62, 13.24], [2.96, 6.96, 13.18], [1.88, 4.35, 13.15], [0.95, 1.7, 13.08], [1.62, 11.36, 12.87], [0.7, 8.7, 13.15], [-0.36, 6.1, 13.2], [0.3, 3.9, 15.45], [6.88, 5.66, 15.38], [-0.97, 8.29, 15.42], [5.6, 10.05, 15.5], [4.59, 7.4, 15.47], [3.58, 4.77, 15.39], [0.07, 10.91, 15.34], [3.31, 11.8, 15.37], [2.33, 9.16, 15.45], [1.32, 6.54, 15.47], [1.96, 4.34, 17.73], [0.95, 1.71, 17.7], [0.69, 8.72, 17.76], [-0.32, 6.09, 17.8], [6.25, 7.84, 17.77], [5.24, 5.2, 17.71], [1.69, 11.34, 17.71], [4.99, 12.23, 17.74], [3.97, 9.61, 17.79], [2.96, 6.97, 17.79], [5.34, 6.42, 0.51], [-1.0, 4.24, 0.6], [5.38, 10.84, 0.46], [6.61, 4.24, 0.4], [1.54, 4.21, 0.51], [0.27, 6.46, 0.61], [-0.95, 8.67, 0.38], [0.28, 2.05, 0.42], [2.83, 6.38, 0.56], [1.56, 8.65, 0.51], [2.83, 2.09, 0.35], [4.1, 8.6, 0.51], [2.83, 10.81, 0.42], [4.09, 4.25, 0.41], [6.65, 5.7, 2.52], [0.32, 3.5, 2.57], [-0.98, 5.7, 2.61], [5.38, 12.29, 2.5], [2.86, 3.52, 2.51], [1.56, 5.69, 2.6], [0.3, 7.92, 2.58], [1.6, 1.34, 2.48], [4.11, 5.69, 2.57], [2.82, 7.89, 2.57], [1.58, 10.1, 2.53], [5.34, 7.87, 2.6], [4.1, 10.08, 2.53], [5.38, 3.52, 2.5], [1.58, 7.17, 4.65], [2.85, 9.35, 4.62], [4.13, 2.8, 4.59], [2.85, 4.97, 4.63], [5.36, 9.34, 4.64], [4.13, 11.54, 4.58], [5.4, 4.97, 4.58], [4.1, 7.15, 4.64], [-0.94, 7.17, 4.64], [0.35, 0.6, 4.57], [6.65, 7.16, 4.61], [0.33, 9.37, 4.63], [1.61, 2.79, 4.6], [0.32, 4.97, 4.66], [2.85, 6.44, 6.72], [4.12, 8.6, 6.72], [2.86, 10.8, 6.64], [4.13, 4.25, 6.65], [6.66, 8.61, 6.7], [5.39, 10.79, 6.7], [6.68, 4.23, 6.62], [5.39, 6.42, 6.65], [0.35, 6.44, 6.72], [-0.93, 8.61, 6.7], [0.36, 2.06, 6.63], [1.61, 8.62, 6.74], [2.89, 2.06, 6.7], [1.61, 4.25, 6.7], [4.15, 5.72, 8.72], [5.43, 7.88, 8.76], [4.09, 10.05, 8.75], [2.87, 12.24, 8.65], [0.38, 3.51, 8.75], [-0.88, 5.7, 8.78], [5.36, 12.2, 8.77], [6.7, 5.69, 8.63], [1.64, 5.68, 8.83], [0.36, 7.9, 8.8], [1.6, 1.34, 8.71], [2.88, 7.87, 8.88], [1.62, 10.1, 8.81], [2.92, 3.53, 8.77], [5.47, 4.9, 10.59], [6.79, 7.03, 10.78], [1.77, 2.85, 10.82], [0.37, 4.86, 10.89], [-0.92, 7.26, 10.88], [5.36, 13.65, 10.76], [3.07, 4.97, 10.92], [1.5, 7.02, 10.97], [0.25, 9.49, 10.77], [4.3, 7.14, 10.95], [2.65, 9.19, 11.0], [3.71, 11.43, 10.89], [5.37, 9.46, 10.91]], "top_of_the_easiest_route_A": [[3.62, 4.77, 20.0], [0.04, 10.9, 20.0], [2.33, 9.19, 20.1], [1.36, 6.51, 20.11], [0.34, 3.87, 20.05], [6.9, 5.65, 20.02], [3.34, 11.82, 20.03], [-0.98, 8.27, 20.04], [5.62, 10.02, 20.08], [4.63, 7.39, 20.05], [4.9, 8.84, 22.41], [6.29, 11.15, 22.4], [5.03, 13.2, 22.3], [6.22, 6.82, 22.32], [1.11, 6.77, 22.62], [0.08, 9.01, 22.3], [1.11, 2.26, 22.24], [7.39, 9.02, 22.46], [2.48, 8.84, 22.6], [1.38, 11.19, 22.22], [2.27, 4.45, 22.22], [3.82, 10.99, 22.42], [5.09, 4.63, 22.24], [3.55, 6.62, 22.31], [6.19, 7.72, 13.03], [5.24, 5.0, 13.12], [4.98, 12.04, 13.19], [3.92, 9.46, 13.22], [3.0, 6.86, 13.18], [1.86, 4.26, 13.12], [0.96, 1.53, 13.02], [1.56, 11.18, 13.1], [0.71, 8.56, 13.18], [-0.36, 5.98, 13.16], [0.26, 3.81, 15.4], [6.89, 5.56, 15.39], [-0.97, 8.18, 15.46], [5.6, 9.94, 15.48], [4.62, 7.3, 15.44], [3.58, 4.67, 15.4], [0.01, 10.8, 15.39], [3.3, 11.69, 15.44], [2.32, 9.06, 15.48], [1.32, 6.43, 15.46], [1.94, 4.3, 17.72], [0.94, 1.66, 17.71], [0.69, 8.67, 17.78], [-0.32, 6.04, 17.8], [6.25, 7.8, 17.74], [5.24, 5.17, 17.72], [1.68, 11.3, 17.73], [4.98, 12.18, 17.76], [3.96, 9.56, 17.79], [2.96, 6.92, 17.77], [5.34, 6.49, 0.51], [-1.0, 4.31, 0.61], [5.39, 10.91, 0.45], [6.62, 4.31, 0.4], [1.56, 4.29, 0.52], [0.28, 6.53, 0.6], [-0.93, 8.75, 0.36], [0.29, 2.12, 0.42], [2.84, 6.46, 0.57], [1.57, 8.72, 0.5], [2.84, 2.16, 0.33], [4.11, 8.68, 0.52], [2.84, 10.89, 0.42], [4.1, 4.32, 0.4], [6.67, 5.84, 2.51], [0.33, 3.64, 2.58], [-0.96, 5.84, 2.61], [5.41, 12.42, 2.48], [2.88, 3.65, 2.51], [1.58, 5.83, 2.6], [0.32, 8.05, 2.56], [1.62, 1.48, 2.46], [4.13, 5.82, 2.57], [2.84, 8.02, 2.58], [1.61, 10.24, 2.5], [5.37, 8.01, 2.61], [4.12, 10.22, 2.53], [5.41, 3.66, 2.49], [1.59, 7.36, 4.64], [2.89, 9.54, 4.63], [4.18, 2.98, 4.58], [2.88, 5.17, 4.61], [5.39, 9.52, 4.66], [4.16, 11.73, 4.57], [5.43, 5.17, 4.58], [4.13, 7.35, 4.64], [-0.92, 7.36, 4.62], [0.39, 0.8, 4.54], [6.68, 7.35, 4.63], [0.38, 9.57, 4.58], [1.65, 2.98, 4.59], [0.34, 5.16, 4.66], [2.87, 6.69, 6.68], [4.18, 8.85, 6.77], [2.93, 11.05, 6.67], [4.18, 4.5, 6.62], [6.69, 8.85, 6.76], [5.43, 11.02, 6.67], [6.74, 4.49, 6.59], [5.44, 6.69, 6.66], [0.35, 6.68, 6.72], [-0.84, 8.89, 6.62], [0.41, 2.3, 6.65], [1.65, 8.88, 6.71], [2.92, 2.32, 6.67], [1.65, 4.5, 6.67], [4.15, 6.05, 8.67], [5.52, 8.17, 8.96], [4.21, 10.4, 8.84], [2.99, 12.61, 8.62], [0.47, 3.8, 8.72], [-0.86, 5.99, 8.85], [5.54, 12.51, 8.59], [6.73, 5.98, 8.66], [1.66, 6.01, 8.77], [0.41, 8.21, 8.78], [1.62, 1.6, 8.8], [2.91, 8.24, 8.82], [1.65, 10.45, 8.76], [2.98, 3.86, 8.69], [5.3, 6.0, 10.74], [7.39, 7.05, 10.79], [5.47, 9.93, 11.05], [2.1, 3.1, 10.81], [0.46, 5.11, 10.83], [-0.78, 7.57, 10.95], [2.97, 5.42, 10.86], [1.64, 7.46, 10.88], [0.4, 9.7, 10.84], [4.06, 7.94, 10.97], [2.84, 10.01, 10.88], [2.01, 12.31, 10.78], [4.56, 13.09, 10.78]]}, "notes_on_the_results": {"doubts": ["For Ti in place of Cu, with one Cu vacancy, at the interface: at its highest point in either direction the two sides have sheared by 0.4 Å, which one defect couldn't do to a wide interface, so that barrier may depend on the cell's width."]}, "run_times": ["search for forms and paths on the learned potential PET-MAD, 16 runs (107 to 138 atoms): 2 to 3,021 s each on 8 vCPUs (AMD EPYC, Intel Xeon).", "search for forms and paths on the learned potential PET-MAD, 2 runs (137 to 139 atoms): 5,324 to 7,083 s each on 16 vCPUs (Intel Xeon).", "force constants on the learned potential PET-MAD, from which DFT's optimiser starts, 17 runs (137 to 138 atoms): 48 to 174 s each on 8 vCPUs (AMD EPYC, Intel Xeon).", "r²SCAN relaxations of forms, paths and saddles in the DFT code, 18 runs (137 to 138 atoms): 51 to 532 s each on one H100.", "r²SCAN single point, with a search for lower electronic states, in the DFT code, 15 runs (107 to 138 atoms): 27 to 64 s each on one H100.", "PBEsol stresses of the perfect crystal, for its lattice, in the DFT code (1 atoms): 4 s on 16 vCPUs (AMD EPYC).", "PBEsol single point, with a search for lower electronic states, in the DFT code, 9 runs (107 to 138 atoms): 21 to 33 s each on one H100.", "RPBE stresses of the perfect crystal, for its lattice, in the DFT code (1 atoms): 5 s on 16 vCPUs (AMD EPYC).", "RPBE single point, with a search for lower electronic states, in the DFT code, 9 runs (107 to 138 atoms): 21 to 39 s each on one H100.", "r²SCAN single point, with a search for lower electronic states, in the DFT code (138 atoms): 64 s on one H200.", "PBEsol single point, with a search for lower electronic states, in the DFT code (138 atoms): 25 s on one H200.", "RPBE single point, with a search for lower electronic states, in the DFT code (138 atoms): 27 s on one H200.", "r²SCAN relaxations of forms, paths and saddles in the DFT code, 12 runs (107 to 108 atoms): 187 to 1,778 s each on 8 vCPUs (AMD EPYC, AMD EPYC 9755).", "r²SCAN single point, with a search for lower electronic states, in the DFT code, 2 runs (108 atoms): 371 to 647 s each on 16 vCPUs (AMD EPYC, Intel Xeon 6975P-C).", "PBEsol single point, with a search for lower electronic states, in the DFT code (108 atoms): 311 s on 8 vCPUs (AMD EPYC).", "RPBE single point, with a search for lower electronic states, in the DFT code (108 atoms): 339 s on 8 vCPUs (AMD EPYC)."]}